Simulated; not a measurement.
{"formula": "YPd4P2", "space_group": "Pnma", "property": "electric field gradients and quadrupole couplings", "method": {"name": "r²SCAN", "program": "dft", "known_error": "In our tests on 74 crystals, 83 quadrupole couplings of various elements lay typically 10% from the measured ones, and within 25% four times in five, though small ones can be far off."}, "notes": ["The gradients are for atoms at rest. Vzz is the tensor's principal value of largest size. A site's number counts its element's sites in the structure's order."], "caution": "Some of these results are doubtful; see the notes after them.", "values": {"sites": {"Y": {"Vzz_1e21_V_per_m2": -3.44, "asymmetry": 0.55}, "Pd1": {"Vzz_1e21_V_per_m2": null}, "Pd2": {"Vzz_1e21_V_per_m2": null}, "Pd3": {"Vzz_1e21_V_per_m2": null}, "Pd4": {"Vzz_1e21_V_per_m2": null}, "P1": {"Vzz_1e21_V_per_m2": 0.29, "asymmetry": 0.85, "Vzz_axis": "along b"}, "P2": {"Vzz_1e21_V_per_m2": 1.11, "asymmetry": 0.1, "Vzz_axis": "at 85° to its shortest bond (to Pd)"}}}, "structure": {"cell": {"a": 7.345, "b": 4.139, "c": 15.061}, "sites": [["Y", "4c", 0.1409, 0.25, 0.1829], ["Pd", "4c", 0.0187, 0.25, 0.6747], ["Pd", "4c", 0.0338, 0.25, 0.9419], ["Pd", "4c", 0.2366, 0.25, 0.3824], ["Pd", "4c", 0.3796, 0.25, 0.0077], ["P", "4c", 0.1911, 0.25, 0.8049], ["P", "4c", 0.223, 0.25, 0.554]], "relaxed_in": "r²SCAN", "starting_structure": "a guess, made by putting other elements into another crystal's structure, and relaxing or resizing it with learned potentials"}, "ground_state": {"method": "r²SCAN", "program": "dft", "energy_above_hull_meV_per_atom": 0, "magnetic_order": "none"}, "notes_on_the_results": {"notes": ["In 10²¹ V/m², Vzz comes out as +4.62 (asymmetry 0.56) at Pd1, +1.74 (asymmetry 0.17) at Pd2, −2.5 (asymmetry 0.89) at Pd3 and −2.96 (asymmetry 0.99) at Pd4. That isn't given as a value, since it's what is left of large parts that cancel, on which our codes have disagreed.", "At P1, a coarser mesh of k-points changes the gradient by 7%.", "At P2, a coarser mesh of k-points changes the gradient by 5%.", "By Löwdin's projections, P1's p orbital along the axis of Vzz holds 1.27 electrons, and the two across it 1.26 each on average; P2's p orbital along the axis of Vzz holds 1.24 electrons, and the two across it 1.25 each on average. These counts move charge from anions to cations, so they compare only between sites with like neighbours, and to about 0.03 electron. In our tests an imbalance of under 0.2 electron followed the gradient poorly.", "At Y, a coarser mesh of k-points may change the gradient by up to a quarter, or by 0.04 × 10²¹ V/m² where it is small.", "Where the asymmetry is near 1, Vzz's sign and axis say little.", "The remaining notes are on the crystal's structure and ground state.", "Learned potentials relaxed some other structures of this formula and put them higher, and DFT didn't calculate them, so one may still be lower."]}, "run_times": {"this_property": ["r²SCAN single point with electric field gradients, 2 runs (28 atoms): 23 s (240 k-points) and 41 s (112 k-points) on 16 vCPUs.", "r²SCAN single point (28 atoms, 216 k-points): 52 s on 16 vCPUs (AMD EPYC).", "Together these used 31 vCPU-minutes."]}}